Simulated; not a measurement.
{"property": "nucleation of a metal on a surface: a small cluster, flat against heaped", "metal": "Rh", "atoms": 3, "substrate": "bare MgO(100)", "series": ["Rh clusters on bare MgO(100), by the number of atoms", "Clusters of 3 atoms on bare MgO(100), by the metal", "Clusters of 3 Rh atoms, by the substrate"], "slab": "The slab was cut from the bulk crystal, with 3 planes, of which the lowest is held. Its back is bare and relaxed. Its cell has 96 atoms.", "method": "Plane-wave PAW DFT, with a dipole correction, a 2×2 k-mesh shifted off Γ and 0.03 eV of Gaussian smearing, from which the energies are extrapolated to none. r²SCAN+rVV10 (cutoff 570 eV) chose the structures. PBEsol (510 eV) and rev-vdW-DF2 (510 eV) relaxed those again wherever they give a value, with no wider search. All are on r²SCAN+rVV10's lattice. In the DFT code each final energy had a search for lower electronic states with collinear spins, which doesn't try every magnetic order. There is no spin–orbit, zero-point or thermal term, and no vibrations were calculated. The free atom is in each method's lowest state, which needn't be the real atom's.", "search": "The learned potentials PET-MAD-S v1.6.0 and PET-OMat-S v1.0.0 (with D3) and a third one relaxed 370 random, grown and altered starts, and any that split or came within 4.3 Å of its periodic image was dropped. r²SCAN+rVV10 at 450 eV on a 1×1 k-mesh shifted off Γ began to relax 17 of their low structures, and went on with 6, of which 3 had the full settings. A potential also chose some of the relaxations' steps, but every structure here ends on DFT's own forces (at most 0.06 eV/Å, or 0.08 in the other relaxed methods).", "definitions": "A cluster is heaped if an atom sits on top of others, or stands over 1.2 Å above one and clearly further from the slab, so an upright one counts. Any other is called flat, and can be tilted, puckered or even three-dimensional. Either may be a saddle. One under which a bond of the slab has parted counts apart, as reacted. Reactions, alloying and defects weren't searched for. But for their difference, the energies are of the lower of flat and heaped, and a positive binding is a gain.", "known_errors": "This method missed our own marks against measurements. In r²SCAN+rVV10, dimers' binding on metals had a median error of 47% (0.09 eV; always guessing the measured median gives 34%), too strong in 6 of 14, with the right sign in 10 of 11 changes over 0.1 eV. Lone atoms' binding, nearly all on metals, had a median error of 26% (0.53 eV; always guessing the measured median gives 15%), too strong in 21 of 26, with the right sign in 48 of 62 changes over 0.1 eV. Whether the flat cluster of six is the lower gave the observed wetting in 50 of 59 pairs, and wrongly said 'wets' in 9 and 'does not wet' in 0, while guessing that metals alone are wetted gets 50. No nitride, silica or passivated face was among these. A search of twice the effort from another seed, on 25 random pairs of this sort, ended over 0.1 eV lower for 8 of 129 structures and as much higher for 1 (by at most 1.2 eV, or 11% of that one's binding against free atoms). It found 6 forms that the first hadn't, and missed 3. With a denser mesh (and a metal one layer thicker) or a wider sheet, the binding per atom of 12 clusters of four against free atoms moved by at most 0.09 eV (2%). Heaped less flat moved by at most 0.11 eV (10% of its mean size), but for one case whose new search missed the lowest heap, by 2.0 eV.", "energies_eV": {"heaped less flat, for the whole cluster (positive if flat is lower)": {"r²SCAN+rVV10": -0.07, "PBEsol": -0.56, "rev-vdW-DF2": -0.52}, "binding per atom, against lone adatoms": {"r²SCAN+rVV10": 1.3, "PBEsol": 1.55, "rev-vdW-DF2": 1.44}, "binding of the last atom, against a lone adatom": {"r²SCAN+rVV10": 2.12, "PBEsol": 2.63, "rev-vdW-DF2": 2.46}, "energy per atom over the bulk metal": {"r²SCAN+rVV10": 2.97, "PBEsol": 3.15, "rev-vdW-DF2": 2.95}, "binding per atom, against free atoms": {"r²SCAN+rVV10": 2.82, "PBEsol": 3.52, "rev-vdW-DF2": 3.16}}, "agreement_on_the_sign": {"heaped less flat, for the whole cluster (positive if flat is lower)": "all 3 methods agree", "binding per atom, against lone adatoms": "all 3 methods agree"}, "structures_in_r²SCAN+rVV10": {"surface_cell_ang": [[11.87, 0.0], [0.0, 11.87]], "flat": {"shape": "planar", "raised_atoms": 0, "distances_between_neighbours_ang": [2.43, 2.43, 2.83], "each_atom's_nearest_in_the_slab_ang": ["O 2.20", "O 2.21", "O 2.31"], "heights_over_the_clean_slab's_highest_atom_but_H_ang": [2.1, 2.1, 2.25], "largest_move_of_a_slab_atom_but_H_ang": 0.1, "bader_charge_e": -0.43, "atoms'_Hirshfeld_moments_muB": [1.5, 1.5, 1.9], "moment_of_the_cell_muB": 5.0, "highest_filled_and_lowest_empty_level_on_the_mesh_from_the_vacuum_eV": [-4.06, -3.32], "binding_within_the_cluster_lifted_off_and_frozen_eV": 5.34, "binding_of_that_frozen_cluster_to_the_slab_eV": 3.05, "distance_to_its_periodic_image_ang": 9.5, "atoms_from_its_middle_ang": ["Rh 1.46 -0.54 -0.05", "Rh -0.54 1.46 -0.05", "Rh -0.93 -0.93 0.10"], "nearest_slab_atoms_ang": ["O 2.27 -0.75 -2.09", "O -0.75 2.27 -2.09", "O -0.80 -0.80 -2.20", "Mg 0.77 0.77 -2.20", "Mg -2.29 0.71 -2.11", "Mg 0.71 -2.29 -2.11", "Mg -2.28 -2.28 -2.20", "Mg 3.73 0.76 -2.18", "Mg 0.76 3.73 -2.18"]}, "heaped": {"shape": "planar", "raised_atoms": 1, "distances_between_neighbours_ang": [2.32, 2.32, 2.51], "each_atom's_nearest_in_the_slab_ang": ["O 2.09", "O 2.09", "Mg 4.29"], "heights_over_the_clean_slab's_highest_atom_but_H_ang": [2.07, 2.07, 4.03], "largest_move_of_a_slab_atom_but_H_ang": 0.13, "bader_charge_e": -0.38, "atoms'_Hirshfeld_moments_muB": [0.6, 0.6, 1.5], "moment_of_the_cell_muB": 3.0, "highest_filled_and_lowest_empty_level_on_the_mesh_from_the_vacuum_eV": [-4.23, -3.51], "binding_within_the_cluster_lifted_off_and_frozen_eV": 5.67, "binding_of_that_frozen_cluster_to_the_slab_eV": 2.79, "distance_to_its_periodic_image_ang": 9.4, "atoms_from_its_middle_ang": ["Rh 0.00 -1.25 -0.65", "Rh 0.00 1.25 -0.65", "Rh 0.00 0.00 1.30"], "nearest_slab_atoms_ang": ["O 0.00 -1.55 -2.72", "O 0.00 1.55 -2.72", "Mg 1.58 0.00 -2.68", "Mg -1.58 0.00 -2.68", "Mg 1.53 -3.01 -2.76", "Mg -1.53 -3.01 -2.76", "Mg 1.53 3.01 -2.76", "Mg -1.53 3.01 -2.76"]}}, "lone_adatom": {"binding_against_the_free_atom_eV": {"r²SCAN+rVV10": 1.52, "PBEsol": 1.97, "rev-vdW-DF2": 1.72}, "in_r²SCAN+rVV10": {"each_atom's_nearest_in_the_slab_ang": ["O 2.04"], "heights_over_the_clean_slab's_highest_atom_but_H_ang": [2.03], "largest_move_of_a_slab_atom_but_H_ang": 0.06, "bader_charge_e": -0.23, "atoms'_Hirshfeld_moments_muB": [1.1], "moment_of_the_cell_muB": 1.0, "highest_filled_and_lowest_empty_level_on_the_mesh_from_the_vacuum_eV": [-4.04, -3.1]}}, "free_atom's_unpaired_electrons": {"r²SCAN+rVV10": 3.0, "PBEsol": 3.0, "rev-vdW-DF2": 3.0, "HSE06+D3(BJ)": 3.0}, "bulk_metal_cohesive_energy_eV": {"r²SCAN+rVV10": 5.79, "PBEsol": 6.67, "rev-vdW-DF2": 6.11}, "clean_slab_in_r²SCAN+rVV10": {"band_edges_from_the_vacuum_on_a_2x2_mesh_through_Gamma_eV": [-5.46, -1.36]}, "other_runs": "Those of the lone adatom, the clean slab and the other references are in this pair's record of two atoms, and each smaller cluster's in its own.", "run_times": ["relaxations with a learned potential, and not DFT, 4 runs (99 atoms): 1 to 13 s each on one shared H100.", "search for a cluster's structures on the learned potential PET-MAD-S v1.6.0 (99 atoms): 591 s on 8 vCPUs (AMD EPYC).", "search for a cluster's structures on the learned potential PET-OMat-S v1.0.0 (99 atoms): 477 s on 8 vCPUs (AMD EPYC).", "r²SCAN+rVV10 points of a first look at a cluster, in the DFT code, 5 runs (99 atoms): 167 to 544 s each on 8 vCPUs (AMD EPYC, Intel Xeon).", "r²SCAN+rVV10 points of a first look at a cluster (first steps chosen on PET-MAD-S v1.6.0, corrected to them), in the DFT code, 6 runs (99 atoms): 341 to 742 s each on 8 vCPUs (AMD EPYC, Intel Xeon).", "r²SCAN+rVV10 points of a first look at a cluster (first steps chosen on PET-OMat-S v1.0.0, corrected to them), in the DFT code, 6 runs (99 atoms): 214 to 1,218 s each on 8 vCPUs (AMD EPYC, Intel Xeon).", "r²SCAN+rVV10 points that relax a cluster (first steps chosen on PET-MAD-S v1.6.0, corrected to them), in the DFT code, 2 runs (99 atoms): 139 to 235 s each on 8 vCPUs (AMD EPYC, Intel Xeon).", "r²SCAN+rVV10 points that relax a cluster (first steps chosen on PET-OMat-S v1.0.0, corrected to them), in the DFT code, 4 runs (99 atoms): 142 to 583 s each on 8 vCPUs (AMD EPYC, Intel Xeon).", "r²SCAN+rVV10 points that relax a cluster, with the search for lower states (first steps chosen on PET-OMat-S v1.0.0, corrected to them), in the DFT code, 2 runs (99 atoms): 838 to 1,091 s each on 16 vCPUs (AMD EPYC).", "r²SCAN+rVV10 points that relax a cluster, with the search for lower states (first steps chosen on PET-MAD-S v1.6.0, corrected to them), in the DFT code (99 atoms): 806 s on 16 vCPUs (AMD EPYC).", "PBEsol points that relax a cluster, with the search for lower states (first steps chosen on PET-OMat-S v1.0.0, corrected to them), in the DFT code (99 atoms): 530 s on 16 vCPUs (Intel Xeon).", "rev-vdW-DF2 points that relax a cluster, with the search for lower states (first steps chosen on PET-OMat-S v1.0.0, corrected to them), in the DFT code (99 atoms): 958 s on 16 vCPUs (Intel Xeon).", "r²SCAN+rVV10 single points of a cluster lifted off its slab, with the search for lower states, in the DFT code, 2 runs (3 atoms): 215 to 308 s each on 8 vCPUs (AMD EPYC, Intel Xeon).", "PBEsol points that relax a cluster, with the search for lower states (first steps chosen on PET-MAD-S v1.6.0, corrected to them), in the DFT code (99 atoms): 600 s on 16 vCPUs (Intel Xeon).", "rev-vdW-DF2 points that relax a cluster, with the search for lower states (first steps chosen on PET-MAD-S v1.6.0, corrected to them), in the DFT code (99 atoms): 281 s on 16 vCPUs (AMD EPYC)."]}